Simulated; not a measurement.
{"material": "P4₂/nmc HfO₂(100) on F-43m TiPtSn(110)", "family": "junctions of semiconductors and insulators", "design": {"substrate": "TiPtSn", "film": "HfO2 P4_2/nmc", "fit": 1}, "method": "One abrupt interface between two stoichiometric slabs in vacuum, at 0 K, with the film strained to the substrate. Indices are on the axes of each space group's standard setting. Each crystal was relaxed beforehand in r²SCAN+rVV10 in VASP. The learned potential PET-MAD ranked its faces and endings, and with D3 chose the arrangement, and but for magnetic metals and some other magnets set the film's thinning and inner displacements and each slab's far face, which DFT holds as they are. r²SCAN+rVV10 in our DFT code (PAW, 480 eV, dipole correction) relaxed up to 6 Å on each side of the interface, and the same atoms of each slab alone, for up to three pairs of endings. The values are those of the pair with the highest work of separation less the cost of its two cuts, which is the potential's less what the bare slabs gain in DFT. Band edges are those of the unstrained bulk crystals in HSE06, plus any spin–orbit shift from r²SCAN in VASP, lined up by the atoms' potentials in each slab's middle, and followed to the interface along any field there.", "check_against_measurements": {"summary": "The valence offsets were compared with published measurements on 103 pairs, whatever face was measured, and the conduction offsets on 40, many of them derived from measured gaps. They were 0.91 and 0.93 eV off (root mean square). Half of the valence offsets were within 0.38 eV, but 19 missed by over 1 eV, and the worst by 3.9 eV. Sorted afterwards, those with a face that is said to be made neutral by a partly filled plane, or with a warning of a field, did no better than predicting no change, and those with a gap of over 6 eV were about 1.2 eV off. The work and the dipole are unchecked. About a fifth of the library was added after this comparison: most of its magnets, ordered alloys and semimetals, every crystal of over 24 atoms, and those with Pr, Nd or a noble gas.", "properties": {"valence offset": {"bar": "missed, with a mean error in a change of 0.92 eV, against a bar of 0.35 and 1.76 for predicting no change", "least_change_taken_as_resolved": "0.95 eV"}, "conduction offset": {"bar": "missed, with a mean error in a change of 0.70 eV, against a bar of 0.35 and 1.42 for predicting no change", "least_change_taken_as_resolved": "0.95 eV"}}}, "known_limit": "Our DFT code often warns that a k-mesh, which is shifted off Γ, lacks the crystal's symmetry. For 107 bulk crystals with that warning, the HSE06 gaps were within 0.1 eV of VASP's. Its effect on the slabs is untested.", "warnings": ["Nothing tests how far the two crystals would react in time, or whether this interface could be grown. Other faces, endings or oxygen contents can give very different values."], "caution": "Some of these results are doubtful; see the notes after them.", "substrate": {"formula": "TiPtSn", "space_group": "F-43m", "lattice_lengths_A": [6.178, 6.178, 6.178], "face": "(110)", "cells_in_the_ending": 1, "outer_planes_before_relaxing": "TiPtSn, TiPtSn at 2.2 Å", "on_the_relaxed_bare_face": "each element's outermost atom lies at a depth of 0.0 Å for Sn, 0.4 Å for Ti and 0.4 Å for Pt", "hse06_gap_eV": 1.21, "r2scan_rvv10_gap_without_spin_orbit_coupling_eV": 0.99, "spin_orbit_coupling_included": true, "bare_ionisation_energy_eV": 4.86, "bare_electron_affinity_eV": 3.65}, "film": {"formula": "HfO2", "space_group": "P4_2/nmc", "lattice_lengths_A": [3.564, 3.564, 5.152], "face": "(100)", "cells_in_the_ending": 1, "outer_planes_before_relaxing": "HfO₂, HfO₂ at 1.8 Å", "on_the_relaxed_bare_face": "each element's outermost atom lies at a depth of 0.0 Å for O and 0.3 Å for Hf", "note": "The lattice lengths are the unstrained crystal's, and the bare levels the strained film's.", "hse06_gap_eV": 6.3, "r2scan_rvv10_gap_without_spin_orbit_coupling_eV": 5.16, "spin_orbit_coupling_included": true, "bare_ionisation_energy_eV": 6.98, "bare_electron_affinity_eV": 0.68}, "fit": "3 cells of HfO₂(100) on 2 of TiPtSn(110), with [011] along [001], in 54.0 Å² and 165 atoms; the film is strained by +0.1% and −2.1% in the plane and +0.5% along its normal", "values": {"valence_offset_eV": -3.84, "conduction_offset_eV": 1.26, "work_of_separation_J_per_m2": 1.95, "shortest_distance_across_A": 1.81, "interface_dipole_eV": -1.72, "alignment": "straddling (type I), with the lower conduction edge in TiPtSn and the higher valence edge in TiPtSn"}, "standard_errors": {}, "definitions": {"valence_offset_eV": "The film's valence edge less the substrate's.", "conduction_offset_eV": "The film's conduction edge less the substrate's.", "work_of_separation_J_per_m2": "The energy to part the interface into two relaxed slabs, with the film still strained.", "shortest_distance_across_A": "The shortest distance between an atom of the substrate and one of the film.", "interface_dipole_eV": "How far joining raises the film's levels against the substrate's, from where a common vacuum level puts them."}, "search": ["the learned potential PET-MAD, with D3's dispersion, relaxed 32 placings, and has a work of separation of 2.19 J/m² for this one", "TiPtSn ends, before relaxing and in one cell of its face, in TiPtSn, TiPtSn at 2.2 Å", "HfO₂ ends, before relaxing and in one cell of its face, in HfO₂, HfO₂ at 1.8 Å"], "other_endings": [], "bonding": "shortest distance across 1.81 Å (O–Ti, the film's atom first); contacts within 1.17 times their covalent radii and 0.7 Å of both atoms' shortest: O–Ti 3.7 per nm² at 1.81–1.97 Å, Hf–Pt 3.7 per nm² at 2.79–3.25 Å, Hf–Sn 1.9 per nm² at 2.99 Å", "structure": {"cell_A": [[0.0, 6.178, 0.0], [-8.738, 0.0, 0.0], [0.0, 0.0, 56.0]], "symbols": "Ti Pt Sn Ti Pt Sn Ti Pt Sn Ti Pt Sn Ti Pt Sn Ti Pt Sn Ti Pt Sn Ti Pt Sn Ti Pt Sn Ti Pt Sn Ti Pt Sn Ti Pt Sn Ti Pt Sn Ti Pt Sn Ti Pt Sn Ti Pt Sn Ti Pt Sn Ti Pt Sn Ti Pt Sn Ti Pt Sn Ti Pt Sn Ti Pt Sn Hf O O Hf O O Hf O O Hf O O Hf O O Hf O O Hf O O Hf O O Hf O O Hf O O Hf O O Hf O O Hf O O Hf O O Hf O O Hf O O Hf O O Hf O O Hf O O Hf O O Hf O O Hf O O Hf O O Hf O O Hf O O Hf O O Hf O O Hf O O Hf O O Hf O O Hf O O Hf O O Hf O O", "substrate_atoms": 66, "positions_from_the_learned_potential_A": [[-8.73, 6.03, 7.0], [-2.18, 4.55, 7.0], [-4.36, 2.91, 6.64], [-2.18, 3.08, 9.0], [-4.37, 1.53, 9.04], [-2.18, 0.02, 9.07], [-4.37, 6.18, 11.23], [-2.19, 4.63, 11.22], [-0.0, 3.09, 11.21], [-2.18, 3.09, 13.39], [-0.0, 1.54, 13.39], [-2.18, 0.0, 13.39], [-4.37, 6.18, 15.57], [-2.18, 4.63, 15.57], [-4.37, 3.09, 15.57], [-2.18, 3.09, 17.76], [-4.37, 1.54, 17.76], [-2.18, 0.0, 17.76], [-4.37, 0.0, 19.94], [-2.18, 4.63, 19.94], [-4.37, 3.09, 19.94], [-2.18, 3.09, 22.13], [-4.37, 1.54, 22.13], [-2.18, 0.0, 22.13], [-4.38, 0.01, 24.3], [-2.2, 4.64, 24.3], [-4.38, 3.1, 24.29], [-2.22, 3.11, 26.47], [-4.38, 1.57, 26.47], [-2.22, 0.08, 26.41], [-4.32, 6.14, 28.95], [-2.21, 4.71, 28.5], [-4.41, 3.12, 28.63], [-4.37, 6.03, 7.0], [-6.55, 4.55, 7.0], [-8.73, 2.91, 6.64], [-6.55, 3.08, 9.0], [-0.0, 1.53, 9.04], [-6.55, 0.02, 9.07], [-8.74, 6.18, 11.23], [-6.56, 4.63, 11.22], [-4.37, 3.09, 11.21], [-6.55, 3.09, 13.39], [-4.37, 1.54, 13.39], [-6.55, 0.0, 13.39], [0.0, 6.18, 15.57], [-6.55, 4.63, 15.57], [0.0, 3.09, 15.57], [-6.55, 3.09, 17.76], [0.0, 1.54, 17.76], [-6.55, 0.0, 17.76], [0.0, 0.0, 19.94], [-6.55, 4.63, 19.94], [0.0, 3.09, 19.94], [-6.55, 3.09, 22.13], [0.0, 1.54, 22.13], [-6.55, 0.0, 22.13], [-8.72, 0.0, 24.3], [-6.55, 4.64, 24.31], [-0.0, 3.1, 24.3], [-6.55, 3.1, 26.51], [-8.72, 1.53, 26.45], [-6.5, 0.01, 26.49], [-0.02, 6.12, 28.53], [-6.65, 4.67, 28.65], [-0.09, 3.1, 28.58], [-4.56, 2.06, 49.04], [-6.67, 2.16, 49.36], [-5.27, 4.13, 49.29], [-7.44, 1.06, 47.72], [-5.31, 0.99, 47.49], [-3.84, 3.07, 47.46], [-4.34, 2.37, 45.54], [-6.35, 2.61, 45.55], [-4.9, 4.66, 45.69], [-7.23, 1.37, 43.85], [-5.17, 1.19, 43.85], [-3.72, 3.25, 43.85], [-4.32, 2.4, 42.06], [-6.38, 2.57, 42.06], [-4.91, 4.63, 42.06], [-7.23, 1.37, 40.27], [-5.17, 1.19, 40.27], [-3.72, 3.25, 40.27], [-4.32, 2.4, 38.48], [-6.38, 2.57, 38.48], [-4.91, 4.63, 38.48], [-7.23, 1.37, 36.69], [-5.17, 1.19, 36.69], [-3.72, 3.25, 36.69], [-4.27, 2.31, 34.96], [-6.37, 2.52, 34.82], [-5.1, 4.69, 34.88], [-7.21, 1.38, 33.2], [-5.01, 1.17, 33.1], [-3.69, 3.33, 33.27], [-4.36, 2.37, 31.52], [-6.55, 2.22, 31.39], [-5.07, 4.33, 31.47], [-7.47, 4.12, 49.04], [-0.84, 4.22, 49.36], [-8.19, 0.01, 49.29], [-1.62, 3.12, 47.72], [-8.23, 3.05, 47.49], [-6.75, 5.13, 47.46], [-7.26, 4.43, 45.54], [-0.53, 4.67, 45.55], [-7.81, 0.55, 45.69], [-1.41, 3.43, 43.85], [-8.08, 3.25, 43.85], [-6.63, 5.31, 43.85], [-7.23, 4.46, 42.06], [-0.55, 4.63, 42.06], [-7.83, 0.52, 42.06], [-1.41, 3.43, 40.27], [-8.08, 3.25, 40.27], [-6.63, 5.31, 40.27], [-7.23, 4.46, 38.48], [-0.55, 4.63, 38.48], [-7.83, 0.52, 38.48], [-1.41, 3.43, 36.69], [-8.08, 3.25, 36.69], [-6.63, 5.31, 36.69], [-7.3, 4.48, 34.91], [-0.65, 4.65, 34.8], [-7.83, 0.45, 34.96], [-1.45, 3.57, 32.99], [-8.1, 3.26, 33.16], [-6.77, 5.46, 32.95], [-7.19, 4.16, 31.38], [-0.44, 4.76, 31.43], [-0.26, 1.12, 29.92], [-1.65, 6.18, 49.04], [-3.75, 0.1, 49.36], [-2.36, 2.07, 49.29], [-4.53, 5.18, 47.72], [-2.4, 5.11, 47.49], [-0.93, 1.01, 47.46], [-1.43, 0.31, 45.54], [-3.44, 0.55, 45.55], [-1.98, 2.61, 45.69], [-4.32, 5.49, 43.85], [-2.26, 5.31, 43.85], [-0.8, 1.19, 43.85], [-1.4, 0.34, 42.06], [-3.46, 0.52, 42.06], [-2.0, 2.57, 42.06], [-4.32, 5.49, 40.27], [-2.26, 5.31, 40.27], [-0.8, 1.19, 40.27], [-1.4, 0.34, 38.48], [-3.46, 0.52, 38.48], [-2.0, 2.57, 38.48], [-4.32, 5.49, 36.69], [-2.26, 5.31, 36.69], [-0.8, 1.19, 36.69], [-1.38, 0.4, 34.89], [-3.44, 0.46, 34.96], [-1.91, 2.5, 34.81], [-4.47, 5.36, 33.1], [-2.43, 5.44, 32.88], [-0.53, 0.98, 32.94], [-1.61, 0.36, 31.27], [-3.76, 0.45, 30.73], [-2.24, 2.35, 31.52]], "relaxed_positions_A": [[-8.73, 6.03, 7.0], [-2.18, 4.55, 7.0], [-4.36, 2.91, 6.64], [-2.18, 3.08, 9.0], [-4.37, 1.53, 9.04], [-2.18, 0.02, 9.07], [-4.37, 6.18, 11.23], [-2.19, 4.63, 11.22], [0.0, 3.09, 11.21], [-2.18, 3.09, 13.39], [0.0, 1.54, 13.39], [-2.18, 0.0, 13.39], [-4.37, 6.18, 15.57], [-2.18, 4.63, 15.57], [-4.37, 3.09, 15.57], [-2.18, 3.09, 17.76], [-4.37, 1.54, 17.76], [-2.18, 0.0, 17.76], [-4.37, 0.0, 19.94], [-2.18, 4.63, 19.94], [-4.37, 3.09, 19.94], [-2.18, 3.09, 22.13], [-4.37, 1.54, 22.13], [-2.18, 0.0, 22.13], [-4.37, -0.0, 24.31], [-2.19, 4.64, 24.31], [-4.37, 3.1, 24.3], [-2.2, 3.08, 26.51], [-4.37, 1.56, 26.46], [-2.22, 0.06, 26.46], [-4.39, 6.16, 28.98], [-2.24, 4.73, 28.59], [-4.4, 3.11, 28.64], [-4.37, 6.03, 7.0], [-6.55, 4.55, 7.0], [-8.73, 2.91, 6.64], [-6.55, 3.08, 9.0], [-0.0, 1.53, 9.04], [-6.55, 0.02, 9.07], [-8.74, 6.18, 11.23], [-6.56, 4.63, 11.22], [-4.37, 3.09, 11.21], [-6.55, 3.09, 13.39], [-4.37, 1.54, 13.39], [-6.55, 0.0, 13.39], [0.0, 6.18, 15.57], [-6.55, 4.63, 15.57], [0.0, 3.09, 15.57], [-6.55, 3.09, 17.76], [0.0, 1.54, 17.76], [-6.55, 0.0, 17.76], [0.0, 0.0, 19.94], [-6.55, 4.63, 19.94], [0.0, 3.09, 19.94], [-6.55, 3.09, 22.13], [0.0, 1.54, 22.13], [-6.55, 0.0, 22.13], [-8.73, -0.01, 24.31], [-6.55, 4.63, 24.3], [-0.0, 3.1, 24.3], [-6.55, 3.07, 26.49], [-8.72, 1.54, 26.47], [-6.5, 0.0, 26.48], [0.01, 6.17, 28.58], [-6.63, 4.69, 28.66], [-0.07, 3.17, 28.55], [-4.59, 2.04, 49.03], [-6.7, 2.15, 49.36], [-5.31, 4.12, 49.29], [-7.48, 1.05, 47.72], [-5.35, 0.97, 47.49], [-3.87, 3.05, 47.46], [-4.38, 2.35, 45.54], [-6.39, 2.59, 45.55], [-4.93, 4.65, 45.69], [-7.26, 1.35, 43.85], [-5.2, 1.18, 43.85], [-3.75, 3.23, 43.85], [-4.35, 2.38, 42.06], [-6.41, 2.56, 42.06], [-4.95, 4.62, 42.06], [-7.26, 1.35, 40.27], [-5.2, 1.18, 40.26], [-3.75, 3.23, 40.27], [-4.35, 2.38, 38.48], [-6.41, 2.56, 38.47], [-4.95, 4.62, 38.47], [-7.26, 1.35, 36.68], [-5.2, 1.18, 36.68], [-3.75, 3.23, 36.68], [-4.3, 2.3, 34.94], [-6.38, 2.54, 34.84], [-5.12, 4.74, 34.86], [-7.23, 1.38, 33.19], [-5.04, 1.17, 33.16], [-3.71, 3.34, 33.28], [-4.38, 2.33, 31.52], [-6.59, 2.2, 31.41], [-5.12, 4.27, 31.49], [-7.5, 4.1, 49.03], [-0.87, 4.21, 49.36], [-8.22, -0.0, 49.29], [-1.65, 3.11, 47.72], [-8.26, 3.03, 47.49], [-6.79, 5.11, 47.46], [-7.29, 4.41, 45.54], [-0.56, 4.65, 45.55], [-7.84, 0.53, 45.69], [-1.44, 3.41, 43.85], [-8.12, 3.24, 43.85], [-6.66, 5.29, 43.85], [-7.26, 4.44, 42.06], [-0.58, 4.62, 42.06], [-7.86, 0.5, 42.06], [-1.44, 3.41, 40.27], [-8.12, 3.24, 40.26], [-6.66, 5.29, 40.27], [-7.26, 4.44, 38.48], [-0.58, 4.62, 38.47], [-7.86, 0.5, 38.47], [-1.44, 3.41, 36.68], [-8.12, 3.24, 36.68], [-6.66, 5.29, 36.68], [-7.31, 4.48, 34.86], [-0.66, 4.67, 34.83], [-7.84, 0.46, 34.96], [-1.47, 3.57, 32.98], [-8.14, 3.24, 33.2], [-6.81, 5.45, 32.93], [-7.21, 4.14, 31.33], [-0.5, 4.71, 31.46], [-0.25, 1.08, 30.01], [-1.68, 6.16, 49.03], [-3.79, 0.09, 49.36], [-2.39, 2.06, 49.29], [-4.56, 5.17, 47.72], [-2.43, 5.09, 47.49], [-0.96, 0.99, 47.46], [-1.46, 0.29, 45.54], [-3.47, 0.54, 45.55], [-2.02, 2.59, 45.69], [-4.35, 5.47, 43.85], [-2.29, 5.3, 43.85], [-0.84, 1.17, 43.85], [-1.44, 0.32, 42.06], [-3.49, 0.5, 42.06], [-2.03, 2.56, 42.06], [-4.35, 5.47, 40.27], [-2.29, 5.3, 40.26], [-0.84, 1.17, 40.27], [-1.44, 0.32, 38.48], [-3.49, 0.5, 38.47], [-2.03, 2.56, 38.47], [-4.35, 5.47, 36.68], [-2.29, 5.3, 36.68], [-0.84, 1.17, 36.68], [-1.4, 0.4, 34.83], [-3.44, 0.49, 35.01], [-1.91, 2.52, 34.82], [-4.5, 5.35, 33.04], [-2.44, 5.46, 32.95], [-0.55, 0.96, 32.94], [-1.66, 0.34, 31.25], [-3.83, 0.37, 30.83], [-2.28, 2.32, 31.55]], "largest_force_eV_per_A": 0.076}, "notes_on_the_results": {"warnings": ["Alone, the slab of TiPtSn has states deep in its gap, as a face that isn't fully reconstructed does. Its bare levels, the dipole and the work may therefore be far from a real surface's, and so may the line-up where the crystals hardly bond.", "The joined cell has next to no gap in r²SCAN, so the offsets depend on how the states there are filled.", "The joined cell has rearranged, moving an atom of O in HfO₂ by 1.8 Å, and another search could end elsewhere.", "The crystals have begun to react or mix, and the values include that. These atoms have lost at least half of their shortest bonds to their own crystal, and are bonded to the other: 1 O of HfO₂ (from Hf to Ti)."]}, "run_times": ["structure search with the learned potential PET-MAD and D3 (165 atoms): 493 s on 16 vCPUs (AMD EPYC).", "r²SCAN+rVV10 potentials and edges of a bulk crystal in our DFT code, 2 runs (3 to 6 atoms): 4 to 5 s each on 16 vCPUs (AMD EPYC).", "HSE06 band edges of a bulk crystal in our DFT code, 2 runs (3 to 6 atoms): 7 to 8 s each on 16 vCPUs (AMD EPYC).", "r²SCAN+rVV10 relaxation of a slab in our DFT code, 3 runs (66 to 165 atoms): 147 to 1,570 s each on 16 vCPUs (Intel Xeon).", "r²SCAN+rVV10 single point of a slab in our DFT code, 3 runs (66 to 165 atoms): 40 to 586 s each on 16 vCPUs (AMD EPYC)."]}